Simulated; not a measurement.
{"formula": "Y2Pt4CuSb3", "space_group": "P-4m2", "property": "plasma frequency and Fermi velocity", "method": {"name": "r²SCAN", "program": "The DFT code and BoltzTraP2 26.3.1", "known_error": "In our tests on 28 metals, its plasma frequencies missed the measured ones by 13% in the median and were mostly too high, most of all in the magnets Fe and FeSn, at 1.7 and 2.6 times the measured."}, "notes": ["BoltzTraP2 interpolated the bands from 654 irreducible k-points. The sums over the Fermi surface are at 300 K, without spin–orbit coupling. The plasma frequency is Drude's, unscreened. All electrons are taken to have one mean free path λ, which isn't calculated. Correlations that make electrons heavier are left out."], "structure": {"cell": {"a": 4.414, "c": 10.628}, "sites": [["Y", "2g", 0, 0.5, 0.2496], ["Pt", "1a", 0, 0, 0], ["Pt", "1b", 0.5, 0.5, 0], ["Pt", "2g", 0, 0.5, 0.6262], ["Cu", "1c", 0.5, 0.5, 0.5], ["Sb", "1d", 0, 0, 0.5], ["Sb", "2g", 0, 0.5, 0.8633]], "relaxed_in": "r²SCAN", "starting_structure": "a guess, made by putting other elements into a known structure and scaling its cell"}, "values": {"plasma_frequency_eV": 3.84, "rms_fermi_velocity_1e5_m_per_s": 5.09, "resistivity_times_mean_free_path_1e-16_ohm_m2": 18.1, "lowest_plasma_frequency_eV": 2.98, "highest_plasma_frequency_eV": 4.21, "resistivity_times_mean_free_path_along_best_axis_1e-16_ohm_m2": 15.0, "resistivity_times_mean_free_path_along_worst_axis_1e-16_ohm_m2": 31.1}, "ground_state": {"method": "r²SCAN", "program": "dft", "energy_above_hull_meV_per_atom": 182, "magnetic_order": "none"}, "notes_on_the_results": {"notes": ["The plasma frequency is 4.21 eV in the ab plane and 2.98 along c, with a root mean square of 3.84. On their own k-mesh, these sums have 0.45 states per eV and atom at the Fermi level.", "The resistivity times λ is 15.0 × 10⁻¹⁶ Ω m² in the ab plane and 31.1 along c, with a harmonic mean of 18.1."]}, "run_times": {"this_property": ["r²SCAN single point with band energies (10 atoms, 256 k-points, bands at 50 k-points): 35 s on 4 vCPUs (Intel Xeon).", "r²SCAN single point with band energies, 6 runs (10 atoms, 256 k-points): from 13 s (bands at 252 k-points) to 43 s (bands at 320 k-points) on 16 vCPUs (AMD EPYC), summing to 2.9 min.", "BoltzTraP2, band interpolation and Boltzmann transport, 4 runs (10 atoms, 6 bands): from 4 s (50 irreducible k-points) to 6 s (654 irreducible k-points) on 4 vCPUs (AMD EPYC), summing to 18 s.", "Together these used 49 vCPU-minutes."]}}